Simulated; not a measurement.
{"subject": "Diffusion of Mg in place of Si, with one Si vacancy, along the (112)[1-10] symmetric tilt boundary of MoSi2 (C11b)", "series": ["Vacancies, alone or with a guest, diffusing along the (112)[1-10] symmetric tilt boundary of MoSi2 (C11b), in which the moving element changes", "Diffusion of Mg in place of Si, with one Si vacancy, along grain boundaries of MoSi2 (C11b), in which the boundary changes"], "method": "Plane-wave PAW r²SCAN, at a cutoff of 450 eV, with no spin–orbit coupling, zero-point energy, tunnelling or entropy. The periodic cell has 168 sites and one defect, 9.1 Å from its images. Its size is fixed, as are the atoms at its second boundary, 14.1 Å away. The perfect crystal's cell has 81 sites, and meshes that are about as dense. A learned potential proposed the defect's forms and the hops between them, some of several atoms at once, within about 4.5 Å of the boundary. An optimiser of ours then relaxed on r²SCAN's forces the forms that might be lowest, and the forms and saddles of the lowest routes, aiming at 0.03 eV/Å, on 5 k-points and with a Gaussian smearing of 0.25 eV. Those runs had no spin. It passed by those of the host's hops that the potential, corrected by the case's DFT results, put about 0.3 eV or more under their route's top. For some lesser hop it found only a path that stays under the route's top, and no saddle. Hops in which atoms pass from site to site in a ring round the cell, or that take an antisite about half its width from the rest of the defect, were left out. Each relaxed hop was traced from end to end, in steps that move no atom by more than about 1 Å, so a short one may have no points but its ends and its top. No frequencies were calculated. Each energy is a single point on 24 k-points, with a search for lower electronic states, extrapolated from a smearing of 0.15 eV. There the program solves a few k-points and interpolates to the rest, and the search's trials take a coarser mesh. The other methods are such single points on r²SCAN's deciding structures, on 24 k-points, scaled to their own volume of MoSi2: PBEsol (300 eV, lengths × 0.9978) and RPBE (300 eV, lengths × 1.0101). Lengths, charges and moments are r²SCAN's. A route is a chain of hops that carries Mg on without end, at least partly along the named direction, and its migration barrier is its highest point over that defect's lowest form. A guest and its vacancy or extra atom travel together, within about half the cell's width, so routes on which they part are left out. Of the host's atoms only Si was sent from site to site, so forms and routes with antisites weren't sought, though any that turned up count. They could raise or lower the barrier. Each migration barrier counts from the lowest state in its own cell, so where the boundary binds the mover it can have a higher one than the crystal and still carry more.", "known_errors": "In random cases without a gap, a second search, twice as hard and on another potential, changed the easiest direction's value by 0.03 eV on average (2% of the mean value), and by over 0.1 eV in 4 of 32, and the other direction's by 0.02 eV on average (1% of the mean value), and by over 0.1 eV in 3 of 32. In tests, mostly of metals' grain boundaries, a new search in a cell of about twice the area changed the easiest direction's value by 0.15 eV on average (8% of the mean value), and by over 0.1 eV in 7 of 12, and the other direction's by 0.13 eV on average (6% of the mean value), and by over 0.1 eV in 3 of 11. One ordered boundary or interface at 0 K isn't a real one, which is more disordered and has many routes. In MoSi2 and WSi2 a defect's energy can converge slowly with the cell's size. So a weak binding's sign may differ at a lower coverage. For Si sites at this twin the two cells' errors mostly cancel, so the perfect crystal's usual cell is kept. ", "lab_check": "Too few measurements could be compared to pass or fail our migration barriers in conducting compounds. The mean error of r²SCAN was 1.56 eV for 3 loosely measured activation energies of guests in films of TiN (205% of their size, with all of ours too high). Such measurements disagree widely, and a film may have open gaps between its grains.", "clean_boundary": {"method": "r²SCAN", "crystal": "C11b", "disorientation_deg": 60.05, "energy_J_m2": 1.623, "excess_volume_A": 0.39, "work_of_separation_J_m2": 3.45, "roomiest_hole_radius_A": 2.3, "roomiest_hole_radius_in_the_bulk_A": 1.73, "repeat_in_coincidence_cells": 1, "found_by": "A search of 1,605 trials on interatomic potentials, ranked by the learned PET-MAD, varied the grains' slide, the boundary's number of atoms and its repeat, at the crystal's composition. r²SCAN relaxed the lowest candidates, and this is the lowest of those that ended soundly, or the simplest that ties with it."}, "in_the_perfect_crystal": [{"defect": "Mg in place of Si, with one Si vacancy", "searched": {"PET-MAD": {"starts": 42, "forms": 11, "paths": 20}, "r²SCAN": {"forms": 2, "paths": 2, "further_tops_looked_at": 1}}, "forms": [{"form": "A", "Mg": {"neighbours_A": {"Si": [2.58, 2.58, 2.69, 2.77, 2.91, 2.91], "Mo": [2.62, 2.65, 2.76, 2.76, 2.95]}, "next_atom_beyond_those_A": 3.36, "Voronoi_volume_A3": 15.8, "from_the_nearest_Si_site_A": 0.3, "Bader_charge_e": 1.58}, "emptiest_Si_site_before_it_was_emptied": {"neighbours_A": {"Si": [2.58, 2.63, 2.63, 2.63, 2.63, 3.2, 3.2, 3.2, 3.2], "Mo": [2.6, 2.6, 2.6, 2.6, 2.62]}, "next_atom_beyond_those_A": 4.11, "Voronoi_volume_A3": 13.4}, "nearest_atom_to_that_site_now_A": 2.32, "Mg_to_that_A": 2.32, "over_the_lowest_form_eV": {"r²SCAN": 0.0}}, {"form": "B", "Mg": {"neighbours_A": {"Si": [2.58, 2.61, 2.61, 2.64, 2.64, 3.16, 3.16, 3.26], "Mo": [2.67, 2.7, 2.7, 2.73, 2.73]}, "next_atom_beyond_those_A": 4.02, "Voronoi_volume_A3": 14.2, "from_the_nearest_Si_site_A": 0.06, "Bader_charge_e": 1.58}, "emptiest_Si_site_before_it_was_emptied": {"neighbours_A": {"Si": [2.58, 2.63, 2.63, 2.63, 2.63, 3.2, 3.2, 3.2, 3.2], "Mo": [2.6, 2.6, 2.6, 2.6, 2.62]}, "next_atom_beyond_those_A": 4.11, "Voronoi_volume_A3": 13.4}, "nearest_atom_to_that_site_now_A": 2.47, "Mg_to_that_A": 3.16, "over_the_lowest_form_eV": {"r²SCAN": 0.47}}], "main_hops": [{"hop": 1, "between_forms": ["A", "A"], "atoms_that_move_A": [["Mg", 2.02]], "Mg_at_the_top": {"neighbours_A": {"Mo": [2.49, 2.49], "Si": [2.6, 2.6, 2.6, 2.6]}, "next_atom_beyond_those_A": 3.23, "Voronoi_volume_A3": 17.0, "Bader_charge_e": 1.58}, "top_over_its_two_ends_eV": {"r²SCAN": [0.35, 0.35]}, "top_over_the_lowest_form_eV": {"r²SCAN": 0.35}}, {"hop": 2, "between_forms": ["A", "B"], "atoms_that_move_A": [["Si", 2.48]], "Si_at_the_top": {"neighbours_A": {"Mo": [2.37, 2.43, 2.9], "Si": [2.49, 2.59, 2.76], "Mg": [2.63]}, "next_atom_beyond_those_A": 3.11, "Voronoi_volume_A3": 16.4, "Bader_charge_e": -0.12}, "top_over_its_two_ends_eV": {"r²SCAN": [0.86, 0.39]}, "top_over_the_lowest_form_eV": {"r²SCAN": 0.86}}], "lowest_route_in_any_direction": {"hops_in_a_repeat": 10, "repeat_A": 4.53, "highest_hop": 2}}], "at_the_boundary": [{"defect": "Mg in place of Si, with one Si vacancy", "searched": {"PET-MAD": {"starts": 96, "forms": 81, "paths": 152}, "r²SCAN": {"forms": 11, "paths": 5, "further_tops_looked_at": 2}}, "forms": [{"form": "A", "Mg": {"height_A": 0.0, "neighbours_A": {"Mo": [2.79, 2.79], "Si": [2.8, 2.8, 2.8, 2.8]}, "next_atom_beyond_those_A": 3.1, "Voronoi_volume_A3": 19.4, "from_the_nearest_Si_site_A": 1.14, "Bader_charge_e": 1.54, "moment_muB": 0.08}, "emptiest_Si_site_before_it_was_emptied": {"height_A": 1.13, "neighbours_A": {"Si": [2.26, 2.43, 2.61, 2.61, 2.98, 2.98], "Mo": [2.44, 2.56, 2.73, 2.73]}, "next_atom_beyond_those_A": 3.59, "Voronoi_volume_A3": 13.9}, "nearest_atom_to_that_site_now_A": 1.14, "Mg_to_that_A": 1.14, "over_the_lowest_form_eV": {"r²SCAN": 0.0}}, {"form": "B", "Mg": {"height_A": 1.15, "neighbours_A": {"Si": [2.33, 2.43, 2.64, 2.64, 2.91, 2.91], "Mo": [2.59, 2.61, 2.78, 2.78]}, "next_atom_beyond_those_A": 3.53, "Voronoi_volume_A3": 14.7, "from_the_nearest_Si_site_A": 0.04, "Bader_charge_e": 1.55}, "emptiest_Si_site_before_it_was_emptied": {"height_A": 1.13, "neighbours_A": {"Si": [2.26, 2.43, 2.61, 2.61, 2.98, 2.98], "Mo": [2.44, 2.56, 2.73, 2.73]}, "next_atom_beyond_those_A": 3.59, "Voronoi_volume_A3": 13.9}, "nearest_atom_to_that_site_now_A": 1.78, "Mg_to_that_A": 5.07, "over_the_lowest_form_eV": {"r²SCAN": 1.5}}, {"form": "C", "Mg": {"height_A": 1.36, "neighbours_A": {"Si": [2.71, 2.71, 2.74, 2.79], "Mo": [2.72, 2.72, 2.73, 2.83, 2.87]}, "next_atom_beyond_those_A": 3.37, "Voronoi_volume_A3": 17.8, "from_the_nearest_Si_site_A": 0.06, "Bader_charge_e": 1.5}, "emptiest_Si_site_before_it_was_emptied": {"height_A": 2.75, "neighbours_A": {"Si": [2.59, 2.65, 2.65, 2.67, 2.73, 2.98, 2.98, 3.23, 3.23], "Mo": [2.59, 2.59, 2.63, 2.63, 2.75]}, "next_atom_beyond_those_A": 4.11, "Voronoi_volume_A3": 13.7}, "nearest_atom_to_that_site_now_A": 2.53, "Mg_to_that_A": 2.53, "over_the_lowest_form_eV": {"r²SCAN": 2.07}}, {"form": "D", "Mg": {"height_A": 2.64, "neighbours_A": {"Mo": [2.7, 2.7, 2.76, 2.82, 2.83], "Si": [2.72, 2.72, 2.75, 2.78, 2.85, 2.85, 3.24, 3.24]}, "next_atom_beyond_those_A": 4.09, "Voronoi_volume_A3": 16.6, "from_the_nearest_Si_site_A": 0.15, "Bader_charge_e": 1.53}, "emptiest_Si_site_before_it_was_emptied": {"height_A": 1.34, "neighbours_A": {"Si": [2.59, 2.61, 2.61, 2.69, 2.73], "Mo": [2.59, 2.64, 2.64, 2.66, 2.75]}, "next_atom_beyond_those_A": 3.39, "Voronoi_volume_A3": 14.5}, "nearest_atom_to_that_site_now_A": 2.44, "Mg_to_that_A": 2.44, "over_the_lowest_form_eV": {"r²SCAN": 2.09}}], "main_hops": [{"hop": 1, "between_forms": ["A", "B"], "atoms_that_move_A": [["Si", 2.63], ["Si", 2.58], ["Mg", 1.16]], "Mg_at_the_top": {"height_A": 0.63, "neighbours_A": {"Si": [2.51, 2.62, 2.71, 2.77], "Mo": [2.68, 2.79, 2.8, 2.82]}, "next_atom_beyond_those_A": 3.15, "Voronoi_volume_A3": 17.2, "Bader_charge_e": 1.55, "moment_muB": 0.06}, "top_over_its_two_ends_eV": {"r²SCAN": [2.22, 0.72]}, "top_over_the_lowest_form_eV": {"r²SCAN": 2.22}}, {"hop": 2, "between_forms": ["C", "D"], "atoms_that_move_A": [["Mg", 2.38]], "Mg_at_the_top": {"height_A": 1.99, "neighbours_A": {"Mo": [2.5, 2.5, 2.57, 2.62]}, "next_atom_beyond_those_A": 3.03, "Voronoi_volume_A3": 19.4, "Bader_charge_e": 1.44}, "top_over_its_two_ends_eV": {"r²SCAN": [1.17, 1.15]}, "top_over_the_lowest_form_eV": {"r²SCAN": 3.24}}], "lowest_route_along_[1-10]": {"hops_in_a_repeat": 6, "repeat_A": {"[1-10]": 4.53, "[11-1]": 0.0}, "highest_hop": 1, "migration_barrier_eV": {"r²SCAN": 2.22, "PBEsol": 2.22, "RPBE": 2.06}}, "lowest_route_along_[11-1]": {"hops_in_a_repeat": 10, "repeat_A": {"[1-10]": 0.0, "[11-1]": 4.52}, "highest_hop": 2, "migration_barrier_eV": {"r²SCAN": 3.24, "PBEsol": 3.37, "RPBE": 3.08}}}], "result": {"along [1-10]": {"migration_barrier_eV": {"r²SCAN": 2.22, "PBEsol": 2.22, "RPBE": 2.06}}, "along [11-1]": {"migration_barrier_eV": {"r²SCAN": 3.24, "PBEsol": 3.37, "RPBE": 3.08}}, "segregation_energy_eV_negative_if_bound": {"r²SCAN": -2.33, "PBEsol": -2.44, "RPBE": -2.17}, "easiest_top_over_the_lowest_state_in_the_perfect_crystal_eV": {"r²SCAN": -0.11, "PBEsol": -0.22, "RPBE": -0.11}, "easiest_direction_less_the_perfect_crystal_eV": {"r²SCAN": 1.36}, "with_the_segregation_energy_counted": {"about": "That difference plus the segregation energy is the change in the activation energy of the flux that this defect carries, while it's dilute and in equilibrium with the perfect crystal. A strongly bound one soon fills its sites, and then gains less. Another defect may carry more."}, "log10_rates": {"about": "The common logarithm of (kT/h) exp(−E/kT), per second, with that migration barrier as E. The prefactor is assumed, and entropies and correlation are left out, so it may be off by a few powers of ten. It's for a defect that is already there.", "at_100_C": {"easiest direction": {"r²SCAN": -17.1, "PBEsol": -17.1, "RPBE": -14.9, "spread": 2.2}}, "at_400_C": {"easiest direction": {"r²SCAN": -3.5, "PBEsol": -3.5, "RPBE": -2.3, "spread": 1.2}}}}, "structures": {"of": "Mg in place of Si, with one Si vacancy, at the boundary, relaxed in r²SCAN", "cell_A": [[9.056, 0.0, 0.0], [4.528, 9.0347, 0.0], [0.0, 0.0, 28.2001]], "boundary_at_z_A": 14.1, "symbols": "Mo Mo Mo Mo Si Si Si Si Si Si Si Si Si Si Si Si Si Si Si Si Mo Mo Mo Mo Mo Mo Mo Mo Mo Mo Mo Mo Mo Mo Mo Mo Mo Mo Mo Mo Mo Mo Mo Mo Mo Mo Mo Mo Mo Mo Mo Mo Mo Mo Mo Mo Mo Mo Mo Mo Mo Mo Mo Mo Mo Mo Mo Mo Mo Mo Mo Mo Si Si Si Si Si Si Si Si Si Si Si Si Si Si Si Si Si Si Si Si Si Si Si Si Si Si Si Si Si Si Si Si Si Si Si Si Si Si Si Si Si Si Si Si Si Si Si Si Si Si Si Si Si Si Si Si Si Si Si Si Si Si Si Si Si Si Si Si Si Si Si Si Si Si Si Si Si Si Si Si Si Si Si Si Si Si Si Si Si Si Si Si Si Si Mg", "lowest_form_A": [[1.13, 0.52, 0.0], [5.66, 0.52, 0.0], [5.66, 5.03, 0.0], [10.19, 5.03, 0.0], [3.4, 4.01, 1.13], [1.13, 2.73, 1.34], [1.13, 2.73, 26.86], [3.4, 4.01, 27.07], [7.92, 4.01, 1.13], [5.66, 2.73, 1.34], [5.66, 2.73, 26.86], [7.92, 4.01, 27.07], [7.92, 8.53, 1.13], [5.66, 7.25, 1.34], [5.66, 7.25, 26.86], [7.92, 8.53, 27.07], [12.45, 8.53, 1.13], [10.19, 7.25, 1.34], [10.19, 7.25, 26.86], [12.45, 8.53, 27.07], [3.4, 1.69, 2.2], [1.13, 2.82, 4.1], [3.4, 3.95, 6.1], [1.13, 0.55, 8.05], [3.4, 1.68, 10.02], [1.13, 2.84, 11.9], [3.37, 3.95, 14.1], [1.13, 2.84, 16.3], [3.4, 1.68, 18.18], [1.13, 0.55, 20.15], [3.4, 3.95, 22.1], [1.13, 2.82, 24.1], [3.4, 1.69, 26.0], [7.92, 1.69, 2.2], [5.66, 2.82, 4.1], [7.92, 3.95, 6.1], [5.66, 0.56, 8.02], [7.92, 1.68, 10.02], [5.66, 2.79, 11.89], [7.95, 3.95, 14.1], [5.66, 2.79, 16.31], [7.92, 1.68, 18.18], [5.66, 0.56, 20.18], [7.92, 3.95, 22.1], [5.66, 2.82, 24.1], [7.92, 1.69, 26.0], [7.92, 6.21, 2.2], [5.66, 7.34, 4.1], [7.92, 8.47, 6.1], [5.66, 5.08, 8.03], [7.92, 6.2, 10.01], [5.66, 7.28, 11.94], [8.15, 8.43, 14.1], [5.66, 7.28, 16.26], [7.92, 6.2, 18.19], [5.66, 5.08, 20.17], [7.92, 8.47, 22.1], [5.66, 7.34, 24.1], [7.92, 6.21, 26.0], [12.45, 6.21, 2.2], [10.19, 7.34, 4.1], [12.45, 8.47, 6.1], [10.19, 5.07, 8.02], [12.45, 6.2, 10.01], [10.19, 7.29, 11.89], [12.22, 8.43, 14.1], [10.19, 7.29, 16.31], [12.45, 6.2, 18.19], [10.19, 5.07, 20.18], [12.45, 8.47, 22.1], [10.19, 7.34, 24.1], [12.45, 6.21, 26.0], [1.13, 0.56, 2.76], [3.4, 3.95, 3.56], [3.4, 1.7, 4.76], [1.13, 0.55, 5.44], [1.13, 2.82, 6.73], [3.39, 1.68, 7.42], [3.39, 3.95, 8.72], [1.13, 2.78, 9.38], [1.13, 0.56, 10.77], [3.4, 3.94, 11.39], [3.35, 1.7, 12.76], [3.35, 1.7, 15.44], [3.4, 3.94, 16.81], [1.13, 0.56, 17.43], [1.13, 2.78, 18.82], [3.39, 3.95, 19.48], [3.39, 1.68, 20.78], [1.13, 2.82, 21.47], [1.13, 0.55, 22.76], [3.4, 1.7, 23.44], [3.4, 3.95, 24.64], [1.13, 0.56, 25.44], [5.66, 0.56, 2.76], [7.92, 3.95, 3.56], [7.92, 1.7, 4.76], [5.66, 0.55, 5.43], [5.66, 2.83, 6.72], [7.93, 1.68, 7.42], [7.93, 3.95, 8.72], [5.66, 2.81, 9.38], [5.66, 0.53, 10.56], [7.92, 3.94, 11.39], [7.97, 1.7, 12.76], [5.66, 0.46, 12.96], [5.66, 0.46, 15.24], [7.97, 1.7, 15.44], [7.92, 3.94, 16.81], [5.66, 0.53, 17.64], [5.66, 2.81, 18.82], [7.93, 3.95, 19.48], [7.93, 1.68, 20.78], [5.66, 2.83, 21.48], [5.66, 0.55, 22.77], [7.92, 1.7, 23.44], [7.92, 3.95, 24.64], [5.66, 0.56, 25.44], [5.66, 5.08, 2.76], [7.92, 8.47, 3.57], [7.92, 6.22, 4.76], [5.66, 5.07, 5.43], [5.66, 7.34, 6.74], [7.92, 6.2, 7.42], [7.92, 8.48, 8.74], [5.66, 7.34, 9.41], [5.66, 5.09, 10.58], [7.89, 8.47, 11.45], [7.93, 6.27, 12.78], [5.66, 4.98, 12.97], [5.66, 4.98, 15.23], [7.93, 6.27, 15.42], [7.89, 8.47, 16.75], [5.66, 5.09, 17.62], [5.66, 7.34, 18.79], [7.92, 8.47, 19.46], [7.92, 6.2, 20.78], [5.66, 7.34, 21.46], [5.66, 5.07, 22.77], [7.92, 6.22, 23.44], [7.92, 8.47, 24.63], [5.66, 5.08, 25.44], [10.19, 5.07, 2.76], [12.45, 8.47, 3.57], [12.45, 6.22, 4.76], [10.19, 5.07, 5.43], [10.19, 7.34, 6.72], [12.45, 6.2, 7.42], [12.46, 8.48, 8.74], [10.19, 7.32, 9.36], [10.19, 5.04, 10.56], [12.49, 8.47, 11.45], [12.44, 6.27, 12.78], [10.19, 5.0, 12.97], [10.19, 5.0, 15.23], [12.44, 6.27, 15.42], [12.49, 8.47, 16.75], [10.19, 5.04, 17.64], [10.19, 7.32, 18.84], [12.46, 8.47, 19.46], [12.45, 6.2, 20.78], [10.19, 7.34, 21.48], [10.19, 5.07, 22.77], [12.45, 6.22, 23.44], [12.45, 8.47, 24.63], [10.19, 5.07, 25.44], [1.13, 0.65, 14.1]], "top_of_the_easiest_route_A": [[1.13, 0.52, 0.0], [5.66, 0.52, 0.0], [5.66, 5.03, 0.0], [10.19, 5.03, 0.0], [3.4, 4.01, 1.13], [1.13, 2.73, 1.34], [1.13, 2.73, 26.86], [3.4, 4.01, 27.07], [7.92, 4.01, 1.13], [5.66, 2.73, 1.34], [5.66, 2.73, 26.86], [7.92, 4.01, 27.07], [7.92, 8.53, 1.13], [5.66, 7.25, 1.34], [5.66, 7.25, 26.86], [7.92, 8.53, 27.07], [12.45, 8.53, 1.13], [10.19, 7.25, 1.34], [10.19, 7.25, 26.86], [12.45, 8.53, 27.07], [3.4, 1.69, 2.2], [1.13, 2.81, 4.1], [3.4, 3.94, 6.09], [1.14, 0.54, 8.04], [3.41, 1.66, 10.01], [1.14, 2.82, 11.87], [3.38, 3.95, 14.1], [1.18, 2.85, 16.34], [3.4, 1.7, 18.2], [1.13, 0.57, 20.17], [3.39, 3.96, 22.11], [1.13, 2.83, 24.1], [3.4, 1.7, 26.0], [7.93, 1.69, 2.2], [5.66, 2.81, 4.1], [7.93, 3.94, 6.09], [5.66, 0.54, 8.03], [7.92, 1.66, 10.01], [5.66, 2.76, 11.92], [7.9, 3.93, 14.09], [5.58, 2.91, 16.35], [7.92, 1.69, 18.17], [5.66, 0.57, 20.16], [7.92, 3.96, 22.1], [5.66, 2.83, 24.1], [7.92, 1.7, 26.0], [7.92, 6.21, 2.2], [5.66, 7.33, 4.1], [7.93, 8.45, 6.1], [5.67, 5.06, 8.02], [7.93, 6.17, 10.01], [5.66, 7.22, 11.89], [8.08, 8.39, 14.06], [5.6, 7.37, 16.25], [7.9, 6.22, 18.18], [5.65, 5.09, 20.18], [7.92, 8.48, 22.1], [5.66, 7.34, 24.1], [7.92, 6.21, 26.0], [12.45, 6.21, 2.2], [10.19, 7.33, 4.1], [12.46, 8.45, 6.1], [10.19, 5.06, 8.01], [12.45, 6.17, 10.0], [10.2, 7.27, 11.91], [12.32, 8.38, 14.08], [10.16, 7.28, 16.3], [12.44, 6.22, 18.21], [10.18, 5.09, 20.18], [12.45, 8.48, 22.1], [10.18, 7.34, 24.1], [12.45, 6.21, 26.0], [1.13, 0.55, 2.76], [3.4, 3.95, 3.56], [3.4, 1.69, 4.76], [1.14, 0.54, 5.44], [1.14, 2.81, 6.72], [3.4, 1.66, 7.42], [3.4, 3.93, 8.71], [1.14, 2.77, 9.37], [1.14, 0.53, 10.7], [3.4, 3.91, 11.37], [3.43, 1.7, 12.78], [3.38, 1.7, 15.4], [3.37, 3.97, 16.84], [1.28, 0.54, 17.62], [1.12, 2.82, 18.84], [3.39, 3.96, 19.5], [3.4, 1.69, 20.79], [1.13, 2.84, 21.48], [1.13, 0.56, 22.77], [3.39, 1.7, 23.45], [3.39, 3.96, 24.64], [1.13, 0.56, 25.44], [5.66, 0.55, 2.76], [7.93, 3.95, 3.56], [7.93, 1.69, 4.76], [5.66, 0.54, 5.43], [5.66, 2.81, 6.72], [7.93, 1.66, 7.42], [7.93, 3.93, 8.71], [5.66, 2.78, 9.38], [5.67, 0.51, 10.64], [7.93, 3.92, 11.37], [7.95, 1.69, 12.7], [5.6, 0.36, 13.17], [6.69, 1.24, 15.15], [9.06, 0.85, 15.66], [7.91, 3.92, 16.77], [5.6, 0.59, 17.47], [5.68, 2.82, 18.84], [7.92, 3.98, 19.46], [7.92, 1.7, 20.76], [5.66, 2.84, 21.48], [5.66, 0.56, 22.76], [7.92, 1.71, 23.44], [7.92, 3.96, 24.64], [5.66, 0.56, 25.44], [5.66, 5.07, 2.76], [7.93, 8.46, 3.56], [7.93, 6.2, 4.76], [5.66, 5.06, 5.43], [5.66, 7.33, 6.73], [7.93, 6.18, 7.41], [7.93, 8.46, 8.74], [5.66, 7.31, 9.38], [5.66, 5.05, 10.57], [7.89, 8.44, 11.44], [7.92, 6.22, 12.79], [5.66, 4.95, 12.97], [5.63, 5.04, 15.22], [7.9, 6.27, 15.43], [7.94, 8.5, 16.66], [5.65, 5.12, 17.62], [5.65, 7.34, 18.81], [7.93, 8.49, 19.45], [7.92, 6.22, 20.78], [5.66, 7.36, 21.48], [5.66, 5.08, 22.78], [7.92, 6.22, 23.44], [7.92, 8.48, 24.64], [5.66, 5.08, 25.44], [10.19, 5.07, 2.76], [12.45, 8.46, 3.56], [12.46, 6.2, 4.76], [10.19, 5.06, 5.42], [10.19, 7.33, 6.72], [12.46, 6.18, 7.41], [12.46, 8.46, 8.74], [10.19, 7.3, 9.37], [10.2, 5.03, 10.56], [12.49, 8.44, 11.44], [12.46, 6.22, 12.74], [10.18, 4.97, 12.97], [10.14, 4.98, 15.23], [12.4, 6.25, 15.42], [12.3, 8.36, 16.91], [10.16, 5.09, 17.63], [10.16, 7.35, 18.82], [12.44, 8.49, 19.49], [12.44, 6.21, 20.8], [10.18, 7.36, 21.48], [10.18, 5.08, 22.78], [12.45, 6.22, 23.45], [12.45, 8.48, 24.64], [10.19, 5.08, 25.44], [1.2, 0.5, 13.47]]}, "run_times": ["search for forms and paths on the learned potential PET-MAD (167 atoms): 2,049 s on 16 vCPUs (AMD EPYC).", "force constants on the learned potential PET-MAD, from which DFT's optimiser starts, 6 runs (167 atoms): 48 to 211 s each on 8 vCPUs (AMD EPYC, Intel Xeon).", "r²SCAN relaxations of forms, paths and saddles in the DFT code, 6 runs (167 atoms): 16 to 102 s each on one H100.", "search for forms and paths on the learned potential PET-MAD, 9 runs (80 to 167 atoms): 2 to 638 s each on 8 vCPUs (AMD EPYC, Intel Xeon).", "r²SCAN single point, with a search for lower electronic states, in the DFT code, 6 runs (167 atoms): 44 to 80 s each on one H100.", "PBEsol stresses of the perfect crystal, for its lattice, in the DFT code (3 atoms): 20 s on 16 vCPUs (AMD EPYC).", "PBEsol single point, with a search for lower electronic states, in the DFT code, 3 runs (167 atoms): 21 to 26 s each on one H100.", "RPBE stresses of the perfect crystal, for its lattice, in the DFT code (3 atoms): 19 s on 16 vCPUs (AMD EPYC).", "RPBE single point, with a search for lower electronic states, in the DFT code, 3 runs (167 atoms): 27 to 30 s each on one H100.", "r²SCAN single point, with a search for lower electronic states, in the DFT code (168 atoms): 41 s on one H200.", "PBEsol single point, with a search for lower electronic states, in the DFT code (168 atoms): 19 s on one H200.", "RPBE single point, with a search for lower electronic states, in the DFT code (168 atoms): 21 s on one H200.", "r²SCAN relaxations of forms, paths and saddles in the DFT code, 3 runs (80 atoms): 217 to 370 s each on 8 vCPUs (AMD EPYC 9755).", "r²SCAN single point, with a search for lower electronic states, in the DFT code, 5 runs (80 to 81 atoms): 231 to 706 s each on 8 vCPUs (AMD EPYC, AMD EPYC 9755).", "PBEsol single point, with a search for lower electronic states, in the DFT code, 3 runs (80 to 81 atoms): 78 to 177 s each on 8 vCPUs (AMD EPYC, AMD EPYC 9755).", "RPBE single point, with a search for lower electronic states, in the DFT code, 3 runs (80 to 81 atoms): 99 to 160 s each on 8 vCPUs (AMD EPYC, AMD EPYC 9755)."]}